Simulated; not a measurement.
{"material": "P3₁21 Te(10-10) on R-3c AlF₃(11-20)", "family": "junctions of semiconductors and insulators", "design": {"substrate": "AlF3", "film": "Te", "fit": 1}, "method": "One abrupt interface between two stoichiometric slabs in vacuum, at 0 K, with the film strained to the substrate. Indices are on the axes of each space group's standard setting. Each crystal was relaxed beforehand in r²SCAN+rVV10 in VASP. The learned potential PET-MAD ranked its faces and endings, and with D3 chose the arrangement, and but for magnetic metals and some other magnets set the film's thinning and inner displacements and each slab's far face, which DFT holds as they are. r²SCAN+rVV10 in our DFT code (PAW, 480 eV, dipole correction) relaxed up to 6 Å on each side of the interface, and the same atoms of each slab alone, for up to three pairs of endings. The values are those of the pair with the highest work of separation less the cost of its two cuts, which is the potential's less what the bare slabs gain in DFT. Band edges are those of the unstrained bulk crystals in HSE06, plus any spin–orbit shift from r²SCAN in VASP, lined up by the atoms' potentials in each slab's middle, and followed to the interface along any field there.", "check_against_measurements": {"summary": "The valence offsets were compared with published measurements on 103 pairs, whatever face was measured, and the conduction offsets on 40, many of them derived from measured gaps. They were 0.91 and 0.93 eV off (root mean square). Half of the valence offsets were within 0.38 eV, but 19 missed by over 1 eV, and the worst by 3.9 eV. Sorted afterwards, those with a face that is said to be made neutral by a partly filled plane, or with a warning of a field, did no better than predicting no change, and those with a gap of over 6 eV were about 1.2 eV off. The work and the dipole are unchecked. About a fifth of the library was added after this comparison: most of its magnets, ordered alloys and semimetals, every crystal of over 24 atoms, and those with Pr, Nd or a noble gas.", "properties": {"valence offset": {"bar": "missed, with a mean error in a change of 0.92 eV, against a bar of 0.35 and 1.76 for predicting no change", "least_change_taken_as_resolved": "0.95 eV"}, "conduction offset": {"bar": "missed, with a mean error in a change of 0.70 eV, against a bar of 0.35 and 1.42 for predicting no change", "least_change_taken_as_resolved": "0.95 eV"}}}, "known_limit": "Our DFT code often warns that a k-mesh, which is shifted off Γ, lacks the crystal's symmetry. For 107 bulk crystals with that warning, the HSE06 gaps were within 0.1 eV of VASP's. Its effect on the slabs is untested.", "warnings": ["Nothing tests how far the two crystals would react in time, or whether this interface could be grown. Other faces, endings or oxygen contents can give very different values."], "caution": "Some of these results are doubtful; see the notes after them.", "substrate": {"formula": "AlF3", "space_group": "R-3c", "lattice_lengths_A": [4.795, 4.795, 12.48], "face": "(11-20)", "cells_in_the_ending": 1, "outer_planes_before_relaxing": "F₂, F at 0.5 Å, Al₂ at 1.0 Å, F at 1.4 Å", "on_the_relaxed_bare_face": "each element's outermost atom lies at a depth of 0.0 Å for F and 1.4 Å for Al", "hse06_gap_eV": 10.75, "r2scan_rvv10_gap_without_spin_orbit_coupling_eV": 9.22, "spin_orbit_coupling_included": false, "bare_ionisation_energy_eV": 13.94, "bare_electron_affinity_eV": 3.19}, "film": {"formula": "Te", "space_group": "P3_121", "lattice_lengths_A": [4.467, 4.467, 5.95], "face": "(10-10)", "cells_in_the_ending": 1, "outer_planes_before_relaxing": "Te, Te at 1.0 Å, Te at 2.1 Å", "note": "The lattice lengths are the unstrained crystal's, and the bare levels the strained film's.", "hse06_gap_eV": 0.41, "r2scan_rvv10_gap_without_spin_orbit_coupling_eV": 0.34, "spin_orbit_coupling_included": true, "bare_ionisation_energy_eV": 4.53, "bare_electron_affinity_eV": 4.12}, "fit": "4 cells of Te(10-10) on 3 of AlF₃(11-20), with [1-210] along [1-102], in 103.6 Å² and 264 atoms; the film is strained by +0.7% and −3.2% in the plane and +1.8% along its normal", "values": {"valence_offset_eV": 9.12, "conduction_offset_eV": -1.22, "work_of_separation_J_per_m2": 0.16, "shortest_distance_across_A": 3.14, "interface_dipole_eV": -0.29, "alignment": "straddling (type I), with the lower conduction edge in Te and the higher valence edge in Te"}, "standard_errors": {}, "definitions": {"valence_offset_eV": "The film's valence edge less the substrate's.", "conduction_offset_eV": "The film's conduction edge less the substrate's.", "work_of_separation_J_per_m2": "The energy to part the interface into two relaxed slabs, with the film still strained.", "shortest_distance_across_A": "The shortest distance between an atom of the substrate and one of the film.", "interface_dipole_eV": "How far joining raises the film's levels against the substrate's, from where a common vacuum level puts them."}, "search": ["the learned potential PET-MAD, with D3's dispersion, relaxed 32 placings, and has a work of separation of 0.29 J/m² for this one", "AlF₃ ends, before relaxing and in one cell of its face, in F₂, F at 0.5 Å, Al₂ at 1.0 Å, F at 1.4 Å", "Te ends, before relaxing and in one cell of its face, in Te, Te at 1.0 Å, Te at 2.1 Å", "Te is chiral, and the search may have laid it in either hand"], "other_endings": [], "bonding": "shortest distance across 3.14 Å (Te–F, the film's atom first); contacts within 1.17 times their covalent radii and 0.7 Å of both atoms' shortest: none", "structure": {"cell_A": [[5.392, 6.914, 0.0], [-9.598, 6.914, 0.0], [0.0, 0.0, 57.6]], "symbols": "F F F Al Al F F F F F F Al Al F F F F F F Al Al F F F F F F Al Al F F F F F F Al Al F F F F F F Al Al F F F F F F Al Al F F F F F F Al Al F F F F F F Al Al F F F F F F Al Al F F F F F F Al Al F F F F F F Al Al F F F F F F Al Al F F F F F F Al Al F F F F F F Al Al F F F F F F Al Al F F F F F F Al Al F F F F F F Al Al F F F F F F Al Al F F F F F F Al Al F F F F F F Al Al F F F F F F Al Al F F F F F F Al Al F F F F F F Al Al F F F Te Te Te Te Te Te Te Te Te Te Te Te Te Te Te Te Te Te Te Te Te Te Te Te Te Te Te Te Te Te Te Te Te Te Te Te Te Te Te Te Te Te Te Te Te Te Te Te Te Te Te Te Te Te Te Te Te Te Te Te Te Te Te Te Te Te Te Te Te Te Te Te", "substrate_atoms": 192, "positions_from_the_learned_potential_A": [[-1.37, 9.85, 6.88], [-2.99, 7.42, 7.05], [-7.17, 5.19, 7.91], [-2.15, 6.93, 8.39], [-1.87, 10.36, 8.35], [-1.96, 8.64, 9.0], [-3.42, 10.67, 9.17], [-5.57, 6.61, 9.18], [-8.14, 6.53, 9.8], [-0.84, 10.73, 9.73], [0.51, 8.64, 10.24], [-4.78, 3.45, 10.7], [0.37, 6.92, 10.7], [-4.71, 5.18, 11.17], [-1.12, 7.25, 11.64], [-2.89, 10.03, 11.64], [-0.41, 10.02, 12.15], [-3.61, 7.25, 12.17], [-7.2, 5.19, 12.62], [-2.1, 6.91, 13.11], [-1.91, 10.37, 13.11], [-2.0, 8.64, 13.59], [-3.39, 10.72, 14.06], [-5.62, 6.56, 14.06], [-8.12, 6.56, 14.55], [-0.89, 10.72, 14.55], [0.49, 8.64, 15.02], [-4.8, 3.46, 15.5], [0.4, 6.91, 15.5], [-4.7, 5.19, 15.99], [-1.09, 7.26, 16.46], [-2.92, 10.02, 16.46], [-0.42, 10.02, 16.95], [-3.58, 7.26, 16.95], [-7.2, 5.19, 17.42], [-2.1, 6.91, 17.9], [-1.91, 10.37, 17.9], [-2.0, 8.64, 18.39], [-3.39, 10.72, 18.86], [-5.62, 6.56, 18.86], [-8.12, 6.56, 19.34], [-0.89, 10.72, 19.34], [0.49, 8.64, 19.81], [-4.8, 3.46, 20.3], [0.4, 6.91, 20.3], [-4.7, 5.18, 20.82], [-1.12, 7.28, 21.22], [-2.89, 10.01, 21.23], [-0.37, 10.02, 21.79], [-3.64, 7.26, 21.79], [-7.18, 5.19, 22.25], [-2.13, 6.92, 22.65], [-1.88, 10.35, 22.66], [-2.0, 8.64, 23.18], [-3.37, 10.76, 23.56], [-5.65, 6.55, 23.68], [-8.05, 6.61, 24.26], [-0.97, 10.68, 24.24], [0.49, 8.65, 24.36], [-4.31, 10.34, 24.97], [-4.58, 6.91, 25.02], [-4.3, 12.07, 25.49], [-0.7, 7.43, 26.2], [-3.4, 9.88, 26.29], [-6.37, 9.85, 6.88], [-7.99, 7.42, 7.05], [2.83, 5.19, 7.91], [-7.15, 6.93, 8.39], [-6.87, 10.36, 8.35], [-6.95, 8.64, 9.0], [1.18, 3.76, 9.17], [4.42, 6.61, 9.18], [1.86, 6.53, 9.8], [-5.83, 10.73, 9.73], [-4.49, 8.64, 10.24], [-4.38, 10.36, 10.7], [-4.62, 6.92, 10.7], [-4.31, 12.09, 11.17], [-6.11, 7.25, 11.64], [1.71, 3.12, 11.64], [-5.41, 10.02, 12.15], [-8.61, 7.25, 12.17], [2.8, 5.19, 12.62], [-7.1, 6.91, 13.11], [2.7, 3.46, 13.11], [-7.0, 8.64, 13.59], [1.21, 3.81, 14.06], [4.38, 6.56, 14.06], [1.88, 6.56, 14.55], [-5.89, 10.72, 14.55], [-4.5, 8.64, 15.02], [-4.4, 10.37, 15.5], [-4.6, 6.91, 15.5], [-4.3, 12.1, 15.99], [-6.08, 7.26, 16.46], [1.68, 3.11, 16.46], [-5.42, 10.02, 16.95], [-8.58, 7.26, 16.95], [2.8, 5.19, 17.42], [-7.1, 6.91, 17.9], [2.7, 3.46, 17.9], [-7.0, 8.64, 18.39], [1.21, 3.81, 18.86], [4.38, 6.56, 18.86], [1.88, 6.56, 19.34], [-5.89, 10.72, 19.34], [-4.5, 8.64, 19.81], [-4.4, 10.37, 20.3], [-4.6, 6.91, 20.3], [-4.3, 12.1, 20.82], [-6.1, 7.28, 21.26], [1.69, 3.12, 21.28], [-5.39, 10.03, 21.79], [-8.62, 7.25, 21.8], [2.79, 5.19, 22.3], [-7.11, 6.92, 22.69], [-6.88, 10.36, 22.71], [-7.01, 8.64, 23.2], [1.26, 3.82, 23.71], [4.33, 6.57, 23.68], [1.91, 6.64, 24.27], [-5.92, 10.64, 24.28], [-4.5, 8.63, 24.41], [0.2, 3.48, 25.05], [5.38, 6.91, 25.03], [0.29, 5.23, 25.52], [-5.08, 7.41, 26.52], [0.74, 3.02, 26.56], [-1.77, 2.94, 6.88], [2.01, 7.42, 7.05], [-2.17, 5.19, 7.91], [2.84, 6.93, 8.39], [-2.27, 3.44, 8.35], [-2.35, 1.73, 9.0], [-3.82, 3.76, 9.17], [-0.57, 6.61, 9.18], [-3.14, 6.53, 9.8], [-1.23, 3.81, 9.73], [0.11, 1.72, 10.24], [0.22, 3.45, 10.7], [5.37, 6.92, 10.7], [0.29, 5.18, 11.17], [3.88, 7.25, 11.64], [-3.29, 3.12, 11.64], [-0.81, 3.11, 12.15], [1.39, 7.25, 12.17], [-2.2, 5.19, 12.62], [2.89, 6.91, 13.11], [-2.3, 3.46, 13.11], [-2.4, 1.73, 13.59], [-3.78, 3.81, 14.06], [-0.62, 6.56, 14.06], [-3.12, 6.56, 14.55], [-1.28, 3.81, 14.55], [0.1, 1.73, 15.02], [0.2, 3.46, 15.5], [-0.0, 0.0, 15.5], [0.3, 5.19, 15.99], [3.91, 7.26, 16.46], [-3.32, 3.11, 16.46], [-0.82, 3.11, 16.95], [1.41, 7.26, 16.95], [-2.2, 5.19, 17.42], [2.89, 6.91, 17.9], [-2.3, 3.46, 17.9], [-2.4, 1.73, 18.39], [-3.78, 3.81, 18.86], [-0.62, 6.56, 18.86], [-3.12, 6.56, 19.34], [-1.28, 3.81, 19.34], [0.1, 1.73, 19.81], [0.2, 3.46, 20.3], [-0.0, 0.0, 20.3], [0.29, 5.19, 20.82], [3.9, 7.26, 21.28], [-3.3, 3.09, 21.25], [-0.77, 3.11, 21.8], [1.37, 7.26, 21.79], [-2.22, 5.18, 22.21], [2.86, 6.94, 22.71], [-2.28, 3.45, 22.67], [-2.4, 1.74, 23.2], [-3.76, 3.85, 23.62], [-0.63, 6.5, 23.54], [-3.03, 6.58, 24.23], [-1.35, 3.78, 24.26], [0.1, 1.74, 24.5], [0.6, 10.36, 24.97], [0.29, 6.94, 24.95], [-4.7, 5.17, 25.5], [-0.57, 0.42, 26.54], [1.27, 9.84, 26.41], [-6.75, 6.37, 50.72], [-0.79, 10.71, 49.8], [-3.56, 3.97, 48.68], [-2.68, 11.27, 46.71], [-4.88, 5.19, 45.68], [0.48, 8.89, 44.67], [-6.74, 6.04, 42.79], [-0.84, 10.38, 41.74], [-3.57, 3.7, 40.73], [-2.69, 11.23, 38.86], [-4.88, 5.19, 37.8], [0.48, 8.89, 36.79], [-6.74, 6.04, 34.92], [-0.84, 10.38, 33.87], [-3.59, 3.59, 32.83], [-2.76, 10.81, 30.88], [-4.97, 4.72, 29.72], [0.4, 8.32, 28.97], [-1.95, 2.91, 50.72], [4.01, 7.26, 49.8], [-8.36, 7.42, 48.68], [2.12, 7.82, 46.71], [-0.08, 1.74, 45.68], [-4.32, 12.35, 44.67], [-1.94, 2.58, 42.79], [3.96, 6.92, 41.74], [-8.36, 7.16, 40.73], [2.11, 7.77, 38.86], [-0.08, 1.74, 37.8], [-4.32, 12.35, 36.79], [-1.94, 2.58, 34.92], [3.96, 6.92, 33.87], [-8.38, 7.06, 32.82], [2.02, 7.37, 31.02], [-0.2, 1.32, 29.85], [-4.44, 11.88, 28.91], [-4.05, 9.83, 50.72], [-3.48, 7.26, 49.8], [-0.86, 7.42, 48.68], [-5.38, 7.82, 46.71], [-2.18, 8.65, 45.68], [-2.22, 5.43, 44.67], [-4.04, 9.5, 42.79], [-3.53, 6.92, 41.74], [-0.87, 7.16, 40.73], [-5.39, 7.77, 38.86], [-2.18, 8.65, 37.8], [-2.22, 5.43, 36.79], [-4.04, 9.5, 34.92], [-3.53, 6.92, 33.87], [-0.9, 7.06, 32.84], [-5.52, 7.38, 30.72], [-2.26, 8.16, 29.79], [-2.33, 4.9, 28.8], [0.75, 6.37, 50.72], [1.32, 3.8, 49.8], [-5.66, 10.88, 48.68], [-0.58, 4.36, 46.71], [2.61, 5.19, 45.68], [-7.02, 8.89, 44.67], [0.76, 6.04, 42.79], [1.27, 3.47, 41.74], [-5.67, 10.62, 40.73], [-0.59, 4.31, 38.86], [2.61, 5.19, 37.8], [-7.02, 8.89, 36.79], [0.76, 6.04, 34.92], [1.27, 3.47, 33.87], [-5.69, 10.5, 32.83], [-0.68, 3.96, 30.87], [2.53, 4.77, 29.84], [-7.24, 8.36, 28.76]], "relaxed_positions_A": [[-1.37, 9.85, 6.88], [-2.99, 7.42, 7.05], [-7.17, 5.19, 7.91], [-2.15, 6.93, 8.39], [-1.87, 10.36, 8.35], [-1.96, 8.64, 9.0], [-3.42, 10.67, 9.17], [-5.57, 6.61, 9.18], [-8.14, 6.53, 9.8], [-0.84, 10.73, 9.73], [0.51, 8.64, 10.24], [-4.78, 3.45, 10.7], [0.37, 6.92, 10.7], [-4.71, 5.18, 11.17], [-1.12, 7.25, 11.64], [-2.89, 10.03, 11.64], [-0.41, 10.02, 12.15], [-3.61, 7.25, 12.17], [-7.2, 5.19, 12.62], [-2.1, 6.91, 13.11], [-1.91, 10.37, 13.11], [-2.0, 8.64, 13.59], [-3.39, 10.72, 14.06], [-5.62, 6.56, 14.06], [-8.12, 6.56, 14.55], [-0.89, 10.72, 14.55], [0.49, 8.64, 15.02], [-4.8, 3.46, 15.5], [0.4, 6.91, 15.5], [-4.7, 5.19, 15.99], [-1.09, 7.26, 16.46], [-2.92, 10.02, 16.46], [-0.42, 10.02, 16.95], [-3.58, 7.26, 16.95], [-7.2, 5.19, 17.42], [-2.1, 6.91, 17.9], [-1.91, 10.37, 17.9], [-2.0, 8.64, 18.39], [-3.39, 10.72, 18.86], [-5.62, 6.56, 18.86], [-8.12, 6.56, 19.34], [-0.89, 10.72, 19.34], [0.49, 8.64, 19.81], [-4.8, 3.46, 20.3], [0.4, 6.91, 20.3], [-4.7, 5.18, 20.78], [-1.12, 7.29, 21.2], [-2.89, 10.03, 21.22], [-0.39, 10.04, 21.76], [-3.62, 7.26, 21.76], [-7.17, 5.2, 22.26], [-2.12, 6.92, 22.66], [-1.88, 10.36, 22.68], [-2.01, 8.63, 23.14], [-3.39, 10.75, 23.54], [-5.67, 6.59, 23.74], [-8.1, 6.64, 24.25], [-0.95, 10.66, 24.22], [0.49, 8.65, 24.31], [-4.28, 10.36, 25.01], [-4.54, 6.91, 25.08], [-4.3, 12.1, 25.48], [-0.86, 7.48, 26.05], [-3.19, 9.91, 26.17], [-6.37, 9.85, 6.88], [-7.99, 7.42, 7.05], [2.83, 5.19, 7.91], [-7.15, 6.93, 8.39], [-6.87, 10.36, 8.35], [-6.95, 8.64, 9.0], [1.18, 3.76, 9.17], [4.42, 6.61, 9.18], [1.86, 6.53, 9.8], [-5.83, 10.73, 9.73], [-4.49, 8.64, 10.24], [-4.38, 10.36, 10.7], [-4.62, 6.92, 10.7], [-4.31, 12.09, 11.17], [-6.11, 7.25, 11.64], [1.71, 3.12, 11.64], [-5.41, 10.02, 12.15], [-8.61, 7.25, 12.17], [2.8, 5.19, 12.62], [-7.1, 6.91, 13.11], [2.7, 3.46, 13.11], [-7.0, 8.64, 13.59], [1.21, 3.81, 14.06], [4.38, 6.56, 14.06], [1.88, 6.56, 14.55], [-5.89, 10.72, 14.55], [-4.5, 8.64, 15.02], [-4.4, 10.37, 15.5], [-4.6, 6.91, 15.5], [-4.3, 12.1, 15.99], [-6.08, 7.26, 16.46], [1.68, 3.11, 16.46], [-5.42, 10.02, 16.95], [-8.58, 7.26, 16.95], [2.8, 5.19, 17.42], [-7.1, 6.91, 17.9], [2.7, 3.46, 17.9], [-7.0, 8.64, 18.39], [1.21, 3.81, 18.86], [4.38, 6.56, 18.86], [1.88, 6.56, 19.34], [-5.89, 10.72, 19.34], [-4.5, 8.64, 19.81], [-4.4, 10.37, 20.3], [-4.6, 6.91, 20.3], [-4.3, 12.1, 20.79], [-6.08, 7.26, 21.28], [1.68, 3.14, 21.28], [-5.4, 10.04, 21.76], [-8.6, 7.25, 21.76], [2.78, 5.19, 22.27], [-7.11, 6.93, 22.73], [-6.88, 10.37, 22.73], [-7.01, 8.65, 23.17], [1.27, 3.83, 23.7], [4.33, 6.56, 23.63], [1.89, 6.64, 24.23], [-5.89, 10.66, 24.24], [-4.53, 8.63, 24.47], [0.19, 3.49, 25.07], [5.31, 6.94, 25.04], [0.27, 5.25, 25.5], [-4.86, 7.39, 26.62], [0.82, 3.01, 26.52], [-1.77, 2.94, 6.88], [2.01, 7.42, 7.05], [-2.17, 5.19, 7.91], [2.84, 6.93, 8.39], [-2.27, 3.44, 8.35], [-2.35, 1.73, 9.0], [-3.82, 3.76, 9.17], [-0.57, 6.61, 9.18], [-3.14, 6.53, 9.8], [-1.23, 3.81, 9.73], [0.11, 1.72, 10.24], [0.22, 3.45, 10.7], [5.37, 6.92, 10.7], [0.29, 5.18, 11.17], [3.88, 7.25, 11.64], [-3.29, 3.12, 11.64], [-0.81, 3.11, 12.15], [1.39, 7.25, 12.17], [-2.2, 5.19, 12.62], [2.89, 6.91, 13.11], [-2.3, 3.46, 13.11], [-2.4, 1.73, 13.59], [-3.78, 3.81, 14.06], [-0.62, 6.56, 14.06], [-3.12, 6.56, 14.55], [-1.28, 3.81, 14.55], [0.1, 1.73, 15.02], [0.2, 3.46, 15.5], [0.0, 0.0, 15.5], [0.3, 5.19, 15.99], [3.91, 7.26, 16.46], [-3.32, 3.11, 16.46], [-0.82, 3.11, 16.95], [1.41, 7.26, 16.95], [-2.2, 5.19, 17.42], [2.89, 6.91, 17.9], [-2.3, 3.46, 17.9], [-2.4, 1.73, 18.39], [-3.78, 3.81, 18.86], [-0.62, 6.56, 18.86], [-3.12, 6.56, 19.34], [-1.28, 3.81, 19.34], [0.1, 1.73, 19.81], [0.2, 3.46, 20.3], [0.0, 0.0, 20.3], [0.28, 5.19, 20.78], [3.89, 7.26, 21.25], [-3.29, 3.09, 21.22], [-0.79, 3.12, 21.76], [1.38, 7.26, 21.76], [-2.21, 5.18, 22.17], [2.86, 6.94, 22.71], [-2.28, 3.46, 22.68], [-2.4, 1.75, 23.16], [-3.77, 3.85, 23.58], [-0.62, 6.5, 23.5], [-3.05, 6.58, 24.18], [-1.34, 3.79, 24.21], [0.09, 1.76, 24.48], [0.63, 10.34, 24.97], [0.27, 6.96, 24.95], [-4.71, 5.15, 25.48], [-0.94, 0.47, 26.37], [1.47, 9.78, 26.27], [-6.8, 6.17, 50.58], [-0.84, 10.52, 49.66], [-3.62, 3.77, 48.54], [-2.74, 11.08, 46.56], [-4.94, 5.0, 45.54], [0.42, 8.69, 44.53], [-6.79, 5.84, 42.65], [-0.89, 10.18, 41.6], [-3.62, 3.51, 40.59], [-2.75, 11.03, 38.71], [-4.94, 5.0, 37.66], [0.42, 8.69, 36.65], [-6.79, 5.84, 34.78], [-0.89, 10.18, 33.72], [-3.63, 3.45, 32.71], [-2.75, 10.8, 30.83], [-4.96, 4.74, 29.69], [0.4, 8.34, 28.91], [-2.0, 2.72, 50.58], [3.96, 7.06, 49.66], [-8.41, 7.23, 48.54], [2.06, 7.62, 46.56], [-0.14, 1.54, 45.54], [-4.38, 12.15, 44.53], [-1.99, 2.39, 42.65], [3.91, 6.73, 41.6], [-8.42, 6.96, 40.59], [2.05, 7.57, 38.71], [-0.14, 1.54, 37.66], [-4.38, 12.15, 36.65], [-1.99, 2.39, 34.78], [3.91, 6.73, 33.72], [-8.43, 6.9, 32.7], [2.03, 7.36, 30.94], [-0.19, 1.33, 29.8], [-4.45, 11.86, 28.87], [-4.11, 9.63, 50.58], [-3.54, 7.06, 49.66], [-0.92, 7.23, 48.54], [-5.43, 7.62, 46.56], [-2.24, 8.45, 45.54], [-2.27, 5.23, 44.53], [-4.1, 9.3, 42.65], [-3.59, 6.73, 41.6], [-0.93, 6.96, 40.59], [-5.44, 7.57, 38.71], [-2.24, 8.45, 37.66], [-2.27, 5.23, 36.65], [-4.1, 9.3, 34.78], [-3.59, 6.73, 33.72], [-0.94, 6.9, 32.71], [-5.5, 7.35, 30.7], [-2.27, 8.19, 29.76], [-2.31, 4.93, 28.75], [0.69, 6.17, 50.58], [1.26, 3.6, 49.66], [-5.72, 10.68, 48.54], [-0.63, 4.16, 46.56], [2.56, 5.0, 45.54], [-7.07, 8.69, 44.53], [0.7, 5.84, 42.65], [1.21, 3.27, 41.6], [-5.72, 10.42, 40.59], [-0.64, 4.12, 38.71], [2.56, 5.0, 37.66], [-7.07, 8.69, 36.65], [0.7, 5.84, 34.78], [1.21, 3.27, 33.72], [-5.73, 10.35, 32.7], [-0.67, 3.94, 30.8], [2.52, 4.79, 29.79], [-7.19, 8.35, 28.72]], "largest_force_eV_per_A": 0.106}, "notes_on_the_results": {"warnings": ["The joined cell has rearranged, moving an atom of F in AlF₃ by 1.4 Å, and another search could end elsewhere."]}, "run_times": ["structure search with the learned potential PET-MAD and D3 (264 atoms): 1,476 s on 16 vCPUs (AMD EPYC).", "r²SCAN+rVV10 potentials and edges of a bulk crystal in our DFT code, 2 runs (3 to 8 atoms): 4 to 9 s each on 16 vCPUs (AMD EPYC).", "HSE06 band edges of a bulk crystal in our DFT code, 2 runs (3 to 8 atoms): 7 to 10 s each on 16 vCPUs (AMD EPYC, Intel Xeon).", "r²SCAN+rVV10 relaxation of a slab in our DFT code, 3 runs (72 to 264 atoms): 91 to 1,932 s each on 16 vCPUs (AMD EPYC, Intel Xeon).", "r²SCAN+rVV10 single point of a slab in our DFT code, 3 runs (72 to 264 atoms): 95 to 370 s each on 16 vCPUs (AMD EPYC, Intel Xeon)."]}